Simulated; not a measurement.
{"film": "amorphous In–Ga oxide (In:Ga = 1:2)", "defect": "one added O", "series": "Added O atoms in amorphous In–Ga oxide (In:Ga = 1:2), from site to site", "method": "Plane-wave PAW DFT in our DFT code, at the one k-point (¼, ¼, ¼) and at the film's own fixed lattice. r²SCAN found the structures, with the middle of a smooth cutoff at 330 eV in the searches and then at 540 eV. HSE06, DD-PBE0 and HISS are single points at those structures, at 510 eV. DD-PBE0 has 1/ε∞ = 0.284 of exact exchange, by the film's calculated ε∞, and HISS is a double range-separated hybrid. An even number of electrons was relaxed without spin, and then tested for a lower magnetic state in r²SCAN, but in the hybrids only at a peroxide's saddles with a narrow gap. \"HSE06, relaxed\" is no single point, but has each structure converged again in HSE06. At each charge DFT relaxed starting structures about the site. Where a first round of those gave a form of the wanted sort, with an even number of electrons, a learned potential proposed more. The lowest form of that sort was taken, which needn't be the lowest in the cell. Where hops were searched, it then settled, step by step, into any lower minimum that it reaches with its charge kept, either over less than 0.2 eV or, if that minimum is no hop away, by a way no higher than its lowest hop. The film wasn't annealed about it. At −2 the added O is an oxide ion like the rest, and is taken to be the one that is left over when all O are matched to the perfect film's sites by the least movement. At 0 two O are bonded, as a peroxide. The first starts lay within about 3.5 Å of the chosen O, and were followed wherever they relaxed to. The charge −1, which has one hole within 4.2 Å of the added O, was searched from their forms. A single hole counts as trapped if two atoms have at least 0.45 of its spin in r²SCAN, by Hirshfeld's moments. r²SCAN tends to spread a hole, and to distort the film too little about it. It may find none where a hybrid would, and the hybrids' single points may bind one too weakly. That, or a missed form, would make the correlation energy U too low. So a hole was also relaxed in HSE06 directly, with the metals pushed back from one O near the defect, and the spin set there. It began from r²SCAN's lowest minimum, or from the form with no hole, and r²SCAN's starts may include its result. In \"HSE06, relaxed\", levels and comparisons between sites take the lower of the two forms, unless that hole went over 4.2 Å away. Where it's over 0.1 eV the lower, those comparisons leave out the other methods' values that involve this charge, as a film's means always do. They leave out those values in every method where HSE06's hole didn't stay at the defect, and r²SCAN's lies over 0.2 eV above one that spread or went elsewhere. A hop moves the defect by over 1.5 Å, or changes which anions are bonded to each other. It keeps its charge all the way, and in r²SCAN has a barrier back of at least 0.15 eV. Ways on which the charge leaves for a band weren't aimed at, and don't count. An oxide ion often moves by pushing on the next, so any O within 3 Å of it may make that move. But where the spare's own place moves no more than 1.5 Å, it's called a rearrangement, and isn't ranked among the ion's hops. A peroxide's paths were searched without spin, so a lower one on which its two holes part would be missed. A hop's barrier is r²SCAN's highest saddle over the start, with no zero-point energy or correction for images. Where it has several, those within 0.1 eV of that one were tested too, and some lower ones, as where its prefactor is large. So was every saddle at which a peroxide's bond is over 1.6 Å long, or shared with a third O, as the hybrids raise those. Its rate adds the waiting time over any of them that lengthens the wait by a quarter or more in some method. An untested one may still be the slowest. A rate is along that one way, and counts no time in any minimum but the start. A hop's end may fall further. A single hop may be undone, so these aren't the activation energies of diffusion. Climbing-image nudged elastic bands (NEBs) ran towards the likeliest neighbouring minima. A saddle was sought at each hump, and any that converged was relaxed down both sides, until saddles, or NEBs with no hump, joined the two ends, or a few rounds had run. The lowest hops found are given, with each sort of end in turn. Rates are from harmonic transition-state theory with quantum modes and no thermal expansion, times Skodje and Truhlar's tunnelling factor for a parabolic barrier. A prefactor is one saddle's rate divided by exp(−barrier/kT), so it includes the zero-point energy, which the barrier leaves out. Every method's rate has r²SCAN's prefactor, in which any other mode within 15 cm⁻¹ of zero counts as 15. The modes are the whole cell's, at the lower cutoff. Structures and charges are r²SCAN's. A way that was still unjoined after a few rounds of NEBs was dropped, unless those put it under every joined hop, in which case more were run. In, Ga and Zn count as bonded to O, F or N within 2.65, 2.35 and 2.5 Å, and to Cl within 0.35 more. Two anions are bonded within 2.1 Å, or 2.3 with Cl. A metal's count of O leaves out an added O₂. Its bond to O is broken or made if it passes that length by 0.15 Å on both sides.", "film's_making": "The film is modelled by 8 cubic, periodic and stoichiometric cells of 180 atoms, with no surface and no hydrogen of their own. A learned potential cooled each from a melt, at 10 K/ps from 1,900 to 700 K, at no pressure. r²SCAN relaxed the cells to zero pressure, though a cube keeps a shear stress of about 1 GPa, and aged them: it put a vacancy (neutral, and +2) or a proton at each O, or a hydride beside each metal atom, relaxed, undid that and relaxed again, and kept any form that was over 0.04 eV lower with no O–O or metal–metal bond. A wider search can still find lower ones. A sputtered or ALD film isn't made so, and its structure may differ.", "known_errors": "At 14 sites of seven such defects in two compositions, r²SCAN's search was repeated with about twice the starts and paths. Two, of F and Cl in an O's place, found lower starts and hadn't ended. Of the others' 14 lowest barriers, eight stayed within 0.05 eV, and six fell, by 3 to 23%, so a lower hop is often missed. Converged again in cells four times as large, in r²SCAN at the lower cutoff, 13 barriers moved by 0.06 eV (root mean square; 4% of their mean), and one of them by about 20%. Another, which moves 26 atoms, didn't converge there. At the same structures, 94 r²SCAN barriers, none of them O₂'s, differed in VASP by 0.05 eV (root mean square; 4% of their mean), and the oxide ion's by 9%. Against the RPA at the same structures, 131 barriers of F, Cl, N₂ and the oxide ion differed by 8% in r²SCAN, 4% in HSE06, 5% in DD-PBE0 and 14% in HISS (root mean squares, over their mean of 1.3 eV). But 31 of a peroxide were on average 5% under the RPA's in r²SCAN, and 28% over it in HSE06, 33% in DD-PBE0 and 55% in HISS. These defects' prefactors weren't tested, and nor was the harmonic approximation.", "lab_check": "We know of no measured barrier or rate that is surely this defect's, so these values are unchecked.", "cell": {"atoms": "In24 Ga48 O108", "side_Å": 13.07, "film's_density_g/cm³": 5.82}, "site": "cell 6, site 92, an O that was chosen at random, apart from its cell's others", "charges": [{"charge": "−2", "start": {"it_is": "an oxide ion", "its_anions": [{"atom": "O", "its_metals_(and_how_many_O_each_has)": "Ga at 1.80 Å (4 O), Ga at 1.85 Å (5 O), In at 2.25 Å (7 O)", "Bader_charge_e": -1.3}]}, "other_charges'_lowest_forms,_with_electrons_at_the_conduction_edge": {"0": {"away_Å": 2.8, "over_this_start,_with_that_move_but_no_barrier_eV": {"r²SCAN": 2.68, "HSE06": 3.02, "DD-PBE0": 3.9, "HISS": 3.88, "HSE06, relaxed": 3.08}}, "−1": {"away_Å": 0.2, "over_this_start,_with_that_move_but_no_barrier_eV": {"r²SCAN": 1.16, "HSE06": 1.52, "DD-PBE0": 1.96, "HISS": 1.99, "HSE06, relaxed": 1.55}}}, "search": "22 relaxations at neighbouring places, 19 NEBs and 19 saddles, some of which may be the same", "hops": [{"hop": "the spare oxide ion moves on", "the_spare's_place_moves,_whichever_O_takes_it,_by_Å": 3.46, "saddles_on_the_way": 2, "film's_change": {"furthest_move": "O by 2.52 Å", "move_over_0.5_Å": "6 O and 2 Ga", "bonds_broken": "1 In–O and 5 Ga–O", "bonds_made": "2 In–O and 6 Ga–O"}, "saddle": {"its_unstable_mode_moves_most": "O", "moving_O's_metals": "Ga at 1.84 Å (5 O), In at 2.09 Å (7 O), In at 2.48 Å (6 O)", "atoms_within_3.5_Å_of_the_moving_O_xyz": "O 0.00 0.00 0.00; Ga 0.11 -1.54 1.00; In -0.10 0.37 -2.06; In -2.45 0.17 0.35; Ga 2.49 -0.08 -0.15; O 1.94 -1.72 0.57; O -1.67 -1.17 1.75; O 0.36 2.56 -1.02; O -2.10 1.01 -1.59; O -1.68 2.02 1.29; O 2.14 0.19 -2.07; O 0.29 -1.83 -2.41; O 0.95 0.20 2.96; Ga -0.32 1.73 2.72; O -0.65 -3.17 0.07; Ga -1.32 3.03 -0.49; Ga 1.65 3.02 0.22; O 3.00 1.71 0.20", "imaginary_wavenumber_cm⁻¹": 159}, "end": {"it_is": "an oxide ion", "its_anions": [{"atom": "O", "its_metals_(and_how_many_O_each_has)": "Ga at 1.90 Å (5 O), Ga at 2.08 Å (6 O), Ga at 2.11 Å (5 O), In at 2.18 Å (6 O)", "Bader_charge_e": -1.33}]}, "end_over_the_start_eV": {"r²SCAN": 0.96, "HSE06": 1.0, "DD-PBE0": 1.02, "HISS": 1.09, "HSE06, relaxed": 0.99}, "barrier_eV": {"r²SCAN": 1.21, "HSE06": 1.3, "DD-PBE0": 1.34, "HISS": 1.49, "HSE06, relaxed": 1.29}, "barrier's_range_across_methods": {"eV": 0.28, "percent_of_their_mean": 21}, "zero-point_change_eV": -0.05, "other_saddles_that_slow_it": [{"over_r²SCAN's_highest_eV": {"r²SCAN": -0.09, "HSE06": -0.09, "DD-PBE0": -0.09, "HISS": -0.1}, "imaginary_wavenumber_cm⁻¹": 78, "zero-point_change_eV": -0.05, "prefactor_THz": {"100 °C": 22.0, "250 °C": 18.0, "400 °C": 17.0}}], "rates": {"100 °C": {"prefactor_THz": 94.0, "log10_of_the_rate_per_second": {"r²SCAN": -2.5, "HSE06": -3.7, "DD-PBE0": -4.2, "HISS": -6.2, "HSE06, relaxed": -3.5}, "range_in_decades": 3.8}, "250 °C": {"prefactor_THz": 78.0, "log10_of_the_rate_per_second": {"r²SCAN": 2.1, "HSE06": 1.2, "DD-PBE0": 0.8, "HISS": -0.6, "HSE06, relaxed": 1.3}, "range_in_decades": 2.7}, "400 °C": {"prefactor_THz": 72.0, "log10_of_the_rate_per_second": {"r²SCAN": 4.5, "HSE06": 3.8, "DD-PBE0": 3.6, "HISS": 2.5, "HSE06, relaxed": 3.9}, "range_in_decades": 2.1}}, "notes": ["Its rates count the other saddle given too, while the barrier and the prefactor beside them are those of r²SCAN's highest alone. A height over it is from single points at both saddles, as the search left them, with spin tested only at a narrow gap. Relaxed HSE06 takes HSE06's."]}, {"hop": "the spare oxide ion moves on", "the_spare's_place_moves,_whichever_O_takes_it,_by_Å": 5.94, "saddles_on_the_way": 3, "film's_change": {"furthest_move": "O by 1.77 Å", "move_over_0.5_Å": "10 O, 1 Ga and 2 In", "bonds_broken": "7 In–O and 5 Ga–O", "bonds_made": "7 In–O and 4 Ga–O"}, "saddle": {"its_unstable_mode_moves_most": "O", "moving_O's_metals": "In at 2.09 Å (6 O), In at 2.14 Å (7 O), In at 2.26 Å (6 O)", "atoms_within_3.5_Å_of_the_moving_O_xyz": "O 0.00 0.00 0.00; In -1.15 0.65 -1.63; In 0.83 0.21 1.96; In -0.10 -2.24 0.27; Ga 1.89 0.92 -1.18; O -1.04 -0.98 2.12; O -0.73 -1.74 -1.84; O 2.35 1.08 0.65; O -0.29 2.63 -0.59; O 2.17 -0.97 -1.37; O 0.66 0.82 -2.74; O 1.62 -1.97 1.47; O -2.96 0.39 -0.75; In -2.89 -0.23 1.37; O -2.30 1.76 1.74; Ga -1.65 2.97 0.53; In 0.93 -1.36 -3.08", "imaginary_wavenumber_cm⁻¹": 55}, "end": {"it_is": "an oxide ion", "its_anions": [{"atom": "O", "its_metals_(and_how_many_O_each_has)": "Ga at 1.79 Å (5 O), In at 2.08 Å (6 O), In at 2.22 Å (7 O)", "Bader_charge_e": -1.28}]}, "end_over_the_start_eV": {"r²SCAN": 1.74, "HSE06": 1.82, "DD-PBE0": 1.83, "HISS": 1.88, "HSE06, relaxed": 1.82}, "barrier_eV": {"r²SCAN": 1.95, "HSE06": 1.97, "DD-PBE0": 1.96, "HISS": 1.93, "HSE06, relaxed": 1.96}, "barrier's_range_across_methods": {"eV": 0.03, "percent_of_their_mean": 2}, "zero-point_change_eV": 0.01, "rates": {"100 °C": {"prefactor_THz": 64.0, "log10_of_the_rate_per_second": {"r²SCAN": -12.6, "HSE06": -12.8, "DD-PBE0": -12.6, "HISS": -12.3, "HSE06, relaxed": -12.7}, "range_in_decades": 0.5}, "250 °C": {"prefactor_THz": 80.0, "log10_of_the_rate_per_second": {"r²SCAN": -4.9, "HSE06": -5.1, "DD-PBE0": -4.9, "HISS": -4.7, "HSE06, relaxed": -5.0}, "range_in_decades": 0.3}, "400 °C": {"prefactor_THz": 88.0, "log10_of_the_rate_per_second": {"r²SCAN": -0.7, "HSE06": -0.8, "DD-PBE0": -0.7, "HISS": -0.5, "HSE06, relaxed": -0.8}, "range_in_decades": 0.3}}, "notes": ["Much of the cell rearranges on the way, so its barrier and prefactor may depend strongly on the cell's size."]}], "barriers_of_the_other_hops_that_were_found,_in_r²SCAN_at_the_lower_cutoff_eV": [1.96, 2.26, 2.38, 2.4, 2.58], "notes": ["In r²SCAN, another charge's lowest form lies under the top of every hop that was found, so it may sooner change its charge. Doing so in place may take more."]}, {"charge": "0", "start": {"it_is": "a peroxide ion", "bonds": ["O–O at 1.478 Å"], "its_anions": [{"atom": "O", "its_metals_(and_how_many_O_each_has)": "Ga at 1.88 Å (4 O), Ga at 2.12 Å (5 O)", "Bader_charge_e": -0.74}, {"atom": "O", "its_metals_(and_how_many_O_each_has)": "Ga at 2.00 Å (5 O), Ga at 2.01 Å (4 O)", "Bader_charge_e": -0.71}]}, "other_charges'_lowest_forms,_with_electrons_at_the_conduction_edge": {"−1": {"away_Å": 2.8, "over_this_start,_with_that_move_but_no_barrier_eV": {"r²SCAN": -1.52, "HSE06": -1.5, "DD-PBE0": -1.94, "HISS": -1.89, "HSE06, relaxed": -1.53}}, "−2": {"away_Å": 2.8, "over_this_start,_with_that_move_but_no_barrier_eV": {"r²SCAN": -2.68, "HSE06": -3.02, "DD-PBE0": -3.9, "HISS": -3.88, "HSE06, relaxed": -3.08}}}, "search": "36 relaxations at neighbouring places, 17 NEBs and 19 saddles, some of which may be the same", "hops": [{"hop": "the O–O bond passes to another pair of O", "saddles_on_the_way": 2, "film's_change": {"furthest_move": "O by 2.02 Å", "move_over_0.5_Å": "2 O, 1 In and 1 Ga", "bonds_broken": "1 In–O and 2 Ga–O", "bonds_made": "1 In–O and 3 Ga–O"}, "saddle": {"its_unstable_mode_moves_most": "O", "bonds": ["O–O at 1.954 Å", "O–O at 2.010 Å"], "its_anions": [{"atom": "O", "its_metals_(and_how_many_O_each_has)": "Ga at 1.90 Å (5 O), Ga at 2.09 Å (6 O), Ga at 2.29 Å (5 O), In at 2.60 Å (6 O)", "Bader_charge_e": -1.02}, {"atom": "O", "its_metals_(and_how_many_O_each_has)": "Ga at 1.84 Å (4 O), Ga at 2.02 Å (5 O), Ga at 2.28 Å (5 O)", "Bader_charge_e": -1.06}, {"atom": "O", "its_metals_(and_how_many_O_each_has)": "Ga at 1.91 Å (5 O), Ga at 1.94 Å (5 O)", "Bader_charge_e": -0.74}], "moving_O's_metals": "Ga at 1.91 Å (5 O), Ga at 1.94 Å (5 O)", "atoms_within_3.5_Å_of_the_moving_O_xyz": "O 0.00 0.00 0.00; Ga 1.01 0.71 -1.47; Ga -1.50 -1.12 -0.49; O 0.17 -1.41 -1.34; O -0.67 0.89 1.67; Ga 0.97 0.44 2.38; O 2.30 0.73 1.16; O -1.88 -1.64 1.21; O -2.47 0.11 -1.37; O 2.49 -0.29 -1.73; O 1.47 2.50 -1.16; O 1.01 -1.39 2.74; O 2.52 -2.18 0.23; Ga -2.05 2.34 1.36; O 0.40 0.82 -3.29; Ga -2.19 -0.52 2.62; Ga 2.06 -2.25 -1.64", "imaginary_wavenumber_cm⁻¹": 253}, "end": {"it_is": "a peroxide ion", "bonds": ["O–O at 1.521 Å"], "its_anions": [{"atom": "O", "its_metals_(and_how_many_O_each_has)": "Ga at 1.92 Å (5 O), Ga at 2.15 Å (6 O)", "Bader_charge_e": -0.74}, {"atom": "O", "its_metals_(and_how_many_O_each_has)": "Ga at 1.86 Å (4 O), Ga at 2.00 Å (5 O)", "Bader_charge_e": -0.71}]}, "end_over_the_start_eV": {"r²SCAN": 0.37, "HSE06": 0.38, "DD-PBE0": 0.38, "HISS": 0.4, "HSE06, relaxed": 0.37}, "barrier_eV": {"r²SCAN": 1.0, "HSE06": 1.49, "DD-PBE0": 1.6, "HISS": 1.92, "HSE06, relaxed": 1.47}, "barrier's_range_across_methods": {"eV": 0.92, "percent_of_their_mean": 62}, "zero-point_change_eV": -0.05, "rates": {"100 °C": {"prefactor_THz": 25.0, "log10_of_the_rate_per_second": {"r²SCAN": -0.1, "HSE06": -6.7, "DD-PBE0": -8.2, "HISS": -12.5, "HSE06, relaxed": -6.5}, "range_in_decades": 12.5}, "250 °C": {"prefactor_THz": 19.0, "log10_of_the_rate_per_second": {"r²SCAN": 3.7, "HSE06": -1.1, "DD-PBE0": -2.1, "HISS": -5.2, "HSE06, relaxed": -0.9}, "range_in_decades": 8.9}, "400 °C": {"prefactor_THz": 17.0, "log10_of_the_rate_per_second": {"r²SCAN": 5.8, "HSE06": 2.1, "DD-PBE0": 1.3, "HISS": -1.1, "HSE06, relaxed": 2.2}, "range_in_decades": 6.9}}}], "barriers_of_the_other_hops_that_were_found,_in_r²SCAN_at_the_lower_cutoff_eV": [1.07, 1.55, 1.75, 1.86, 1.97, 2.15, 2.36], "notes": ["In r²SCAN, HSE06, DD-PBE0, HISS and relaxed HSE06, another charge's lowest form lies under the top of every hop that was found, so it may sooner change its charge in a film that has free electrons. Doing so in place may take more."]}], "note_on_the_runs": "A run of rough relaxations has up to four, with the time of all and the steps of the longest.", "run_times": ["rough r²SCAN relaxations of a search, in our DFT code, 15 runs (181 atoms): 297 to 2,804 s each on 4 vCPUs (AMD EPYC, AMD EPYC 9755, Intel Xeon).", "rough r²SCAN bands, with their saddles and descents, in our DFT code, 36 runs (181 atoms): 143 to 6,839 s each on 4 vCPUs (AMD EPYC, AMD EPYC 9755, Intel Xeon).", "r²SCAN saddle search and single point, in our DFT code, 3 runs (181 atoms): 208 to 833 s each on 8 vCPUs (AMD EPYC, Intel Xeon).", "single points in HSE06, DD-PBE0, HISS, with the search for lower states, in our DFT code, 6 runs (181 atoms): 1,174 to 2,600 s each on 16 vCPUs (AMD EPYC 9755, Intel Xeon, Intel Xeon 6975P-C).", "HSE06 saddle search and single point, in our DFT code, 3 runs (181 atoms): 777 to 1,007 s each on 16 vCPUs (AMD EPYC).", "r²SCAN relaxation and single point, in our DFT code, 3 runs (181 atoms): 176 to 532 s each on 8 vCPUs (AMD EPYC, Intel Xeon).", "HSE06 relaxation and single point, in our DFT code, 3 runs (181 atoms): 459 to 792 s each on 16 vCPUs (AMD EPYC, Intel Xeon 6975P-C).", "the whole cell's rough r²SCAN force constants, by finite differences, in our DFT code, 5 runs (181 atoms): 12,596 to 39,852 s each on 4 vCPUs (AMD EPYC, Intel Xeon).", "the whole cell's rough r²SCAN force constants, by finite differences, in our DFT code (181 atoms): 222 s on one H100.", "single points in r²SCAN, HSE06, DD-PBE0, HISS, with the search for lower states, in our DFT code, 2 runs (181 atoms): 45 to 84 s each on one H100."]}